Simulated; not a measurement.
{"formula": "Sc2P3N7", "space_group": "P-42_1m", "property": "Raman spectrum", "method": {"name": "harmonic modes at Γ, from force constants, Born charges and Raman tensors by perturbation theory in r²SCAN, with Placzek's formula for a powder's areas at 532 nm and 300 K, off resonance", "program": "The DFT code, with our own scripts for the modes, their symmetries and their areas", "known_error": "In our tests on 40 insulators, half of 110 measured Raman lines were met within 1.4%, and nine in ten within 7%; the line of largest area was the one that is measured strongest in 8 of 10 crystals (whose spectra we took from memory), and no efficiency was set against a measured one."}, "notes": ["Strongest means of largest area. Widths aren't calculated, and a narrow line may stand taller.", "Only a few kinds of bond are examined in naming a mode's motion, so it may also stretch others.", "Stability away from Γ wasn't calculated.", "The remaining notes are on the crystal's structure and ground state.", "The gap in r²SCAN is typically 20 to 30% too narrow, by our tests."], "caution": "Some of these results are doubtful; see the notes after them.", "structure": {"cell": {"a": 7.218, "c": 4.793}, "sites": [["Sc", "4e", 0.1567, 0.6567, 0.4794], ["P", "2a", 0, 0, 0], ["P", "4e", 0.3562, 0.8562, 0.0384], ["N", "2c", 0, 0.5, 0.8105], ["N", "4e", 0.359, 0.859, 0.7095], ["N", "8f", 0.0901, 0.1597, 0.801]], "relaxed_in": "r²SCAN", "starting_structure": "a guess, made by putting other elements into another crystal's structure, and relaxing or resizing it with learned potentials"}, "values": {"lines_allowed_by_symmetry": 45, "strongest_line_cm-1": 189, "strongest_line_percent_of_area": 25, "strongest_line_efficiency_1e-9_per_cm_per_sr": 150, "total_efficiency_1e-9_per_cm_per_sr": 600, "lines": [{"frequency_cm-1": 139, "symmetry": "E", "area_percent_of_strongest": "<1", "kinetic_energy_and_motion": "N 46%, Sc 43%"}, {"frequency_cm-1": 143, "symmetry": "B1", "area_percent_of_strongest": 17, "kinetic_energy_and_motion": "Sc 86%"}, {"frequency_cm-1": 189, "symmetry": "A1", "area_percent_of_strongest": 100, "kinetic_energy_and_motion": "Sc 93%"}, {"frequency_cm-1": 205, "symmetry": "E", "area_percent_of_strongest": 5, "kinetic_energy_and_motion": "Sc 61%, N 25%"}, {"frequency_cm-1": 215, "symmetry": "E", "area_percent_of_strongest": "<1", "kinetic_energy_and_motion": "Sc 63%, N 21%, P 16%"}, {"frequency_cm-1": 263, "symmetry": "A1", "area_percent_of_strongest": 2, "kinetic_energy_and_motion": "N 46%, Sc 28%, P 26%"}, {"frequency_cm-1": 272, "symmetry": "E", "area_percent_of_strongest": 5, "kinetic_energy_and_motion": "P 43%, Sc 33%, N 24%"}, {"frequency_cm-1": 284, "symmetry": "B1", "area_percent_of_strongest": 2, "kinetic_energy_and_motion": "N 49%, P 40%"}, {"frequency_cm-1": 297, "symmetry": "B2", "area_percent_of_strongest": "<1", "kinetic_energy_and_motion": "Sc 61%, N 25%"}, {"frequency_cm-1": 303, "symmetry": "A1", "area_percent_of_strongest": 10, "kinetic_energy_and_motion": "Sc 64%, N 21%, P 15%"}, {"frequency_cm-1": 311, "symmetry": "E", "area_percent_of_strongest": "<1", "kinetic_energy_and_motion": "N 51%, Sc 35%"}, {"frequency_cm-1": 340, "symmetry": "E", "area_percent_of_strongest": 26, "kinetic_energy_and_motion": "N 60%, Sc 21%, P 19%"}, {"frequency_cm-1": 354, "symmetry": "B2", "area_percent_of_strongest": "<1", "kinetic_energy_and_motion": "Sc 80%"}, {"frequency_cm-1": 358, "symmetry": "B1", "area_percent_of_strongest": 2, "kinetic_energy_and_motion": "N 58%, P 40%"}, {"frequency_cm-1": 379, "symmetry": "A1", "area_percent_of_strongest": 4, "kinetic_energy_and_motion": "N 65%, P 30%"}, {"frequency_cm-1": 395, "symmetry": "E", "area_percent_of_strongest": 67, "kinetic_energy_and_motion": "N 76%, P 19%"}, {"frequency_cm-1": 396, "symmetry": "B2", "area_percent_of_strongest": "<1", "kinetic_energy_and_motion": "N 47%, P 38%, Sc 15%"}, {"frequency_cm-1": 417, "symmetry": "A1", "area_percent_of_strongest": 18, "kinetic_energy_and_motion": "N 92%"}, {"frequency_cm-1": 418, "symmetry": "E", "area_percent_of_strongest": "<1", "kinetic_energy_and_motion": "N 80%, P 20%"}, {"frequency_cm-1": 431, "symmetry": "B2", "area_percent_of_strongest": "<1", "kinetic_energy_and_motion": "N 49%, P 47%"}, {"frequency_cm-1": 442, "symmetry": "B1", "area_percent_of_strongest": 10, "kinetic_energy_and_motion": "N 86%"}, {"frequency_cm-1": 460, "symmetry": "E", "area_percent_of_strongest": 2, "kinetic_energy_and_motion": "N 56%, P 43%"}, {"frequency_cm-1": 508, "symmetry": "B2", "area_percent_of_strongest": 3, "kinetic_energy_and_motion": "N 78%, P 19%"}, {"frequency_cm-1": 513, "symmetry": "E", "area_percent_of_strongest": 2, "kinetic_energy_and_motion": "N 71%, P 29%"}, {"frequency_cm-1": 559, "symmetry": "B1", "area_percent_of_strongest": 1, "kinetic_energy_and_motion": "N 63%, P 37%"}, {"frequency_cm-1": 586, "symmetry": "E", "area_percent_of_strongest": 2, "kinetic_energy_and_motion": "N 51%, P 46%"}, {"frequency_cm-1": 622, "symmetry": "A1", "area_percent_of_strongest": 5, "kinetic_energy_and_motion": "N 66%, P 30%"}, {"frequency_cm-1": 656, "symmetry": "B2", "area_percent_of_strongest": 2, "kinetic_energy_and_motion": "N 80%, P 17%"}, {"frequency_cm-1": 682, "symmetry": "E", "area_percent_of_strongest": 3, "kinetic_energy_and_motion": "N 79%, P 20%"}, {"frequency_cm-1": 759, "symmetry": "A1", "area_percent_of_strongest": 7, "kinetic_energy_and_motion": "N 60%, P 40%; stretches P–N"}, {"frequency_cm-1": 763, "symmetry": "E", "area_percent_of_strongest": 3, "kinetic_energy_and_motion": "N 68%, P 32%; stretches P–N"}, {"frequency_cm-1": 783, "symmetry": "B2", "area_percent_of_strongest": 2, "kinetic_energy_and_motion": "N 63%, P 36%"}, {"frequency_cm-1": 788, "symmetry": "A1", "area_percent_of_strongest": 33, "kinetic_energy_and_motion": "N 82%, P 18%"}, {"frequency_cm-1": 801, "symmetry": "E", "area_percent_of_strongest": 13, "kinetic_energy_and_motion": "P 57%, N 43%; stretches P–N"}, {"frequency_cm-1": 827, "symmetry": "B1", "area_percent_of_strongest": 7, "kinetic_energy_and_motion": "N 52%, P 48%; stretches P–N"}, {"frequency_cm-1": 872, "symmetry": "B2", "area_percent_of_strongest": "<1", "kinetic_energy_and_motion": "N 61%, P 38%; stretches P–N"}, {"frequency_cm-1": 969, "symmetry": "E", "area_percent_of_strongest": "<1", "kinetic_energy_and_motion": "N 77%, P 23%; stretches P–N"}, {"frequency_cm-1": 997, "symmetry": "B1", "area_percent_of_strongest": 5, "kinetic_energy_and_motion": "N 84%, P 16%; stretches P–N"}, {"frequency_cm-1": 1007, "symmetry": "E", "area_percent_of_strongest": 3, "kinetic_energy_and_motion": "N 80%, P 20%; stretches P–N"}, {"frequency_cm-1": 1030, "symmetry": "E", "area_percent_of_strongest": "<1", "kinetic_energy_and_motion": "N 71%, P 29%; stretches P–N"}, {"frequency_cm-1": 1040, "symmetry": "A1", "area_percent_of_strongest": 19, "kinetic_energy_and_motion": "N 77%, P 22%; stretches P–N"}, {"frequency_cm-1": 1052, "symmetry": "B2", "area_percent_of_strongest": "<1", "kinetic_energy_and_motion": "N 63%, P 37%; stretches P–N"}, {"frequency_cm-1": 1090, "symmetry": "B2", "area_percent_of_strongest": 6, "kinetic_energy_and_motion": "N 84%, P 15%; stretches P–N"}, {"frequency_cm-1": 1109, "symmetry": "A1", "area_percent_of_strongest": 2, "kinetic_energy_and_motion": "N 86%; stretches P–N"}, {"frequency_cm-1": 1177, "symmetry": "E", "area_percent_of_strongest": 1, "kinetic_energy_and_motion": "N 85%, P 15%; stretches P–N"}], "optical_modes_by_where_symmetry_allows_them": {"Raman": "10A1 + 7B1", "Raman and infrared": "10B2 + 18E", "neither Raman nor infrared": "6A2"}, "mean_electronic_permittivity": 5.48}, "ground_state": {"method": "r²SCAN", "program": "dft", "energy_above_hull_meV_per_atom": 0, "magnetic_order": "none"}, "notes_on_the_results": {"notes": ["The line at 395 cm⁻¹ is 67% as strong as the strongest, so the calculation's error could make them change places.", "In the vibration at 189 cm⁻¹, with the largest move of an atom taken as 0.1 Å, the first-order changes of length include −0.07 to +0.11 Å for Sc–N (2.25 to 2.70 Å long, and changing most at 2.34).", "For the three strongest lines, the sites with at least 15% of the kinetic energy are: Sc (93%) in the A1 line at 189 cm⁻¹; N2 (44%), N3 (19%) and P2 (18%) in the E line at 395 cm⁻¹; N3 (58%), P2 (18%) and N1 (17%) in the A1 line at 788 cm⁻¹. An element's sites are numbered in the structure's order.", "Polar modes are given at their transverse frequencies, with only the Raman area that is scattered within about 15 cm⁻¹ of those. Their longitudinal and oblique waves scatter at other frequencies, up to 1186 cm⁻¹, and are left out of the lines, the total and the shares."]}, "run_times": {"this_property": ["r²SCAN DFPT Γ-point phonons, permittivity and Born charges with their ground state (24 atoms, 48 k-points, further k-points of its own for the field's response): 64 s on 16 vCPUs (AMD EPYC).", "r²SCAN DFPT Raman tensors and χ⁽²⁾ with their ground state (24 atoms, 36 k-points, further k-points of its own for the field's response): 75 s on 16 vCPUs (AMD EPYC).", "Together these used 37 vCPU-minutes."]}}